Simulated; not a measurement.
{"property": "local vibrational modes of a defect", "host": "wurtzite ZnO", "formula": "ZnO", "defect": "S on a site of O paired with a vacancy of Zn", "symbol": "S_O–v_Zn", "charge": "-2", "space_group_of_the_host": "P6_3mc", "series": ["Local modes of S on a site of O paired with another defect, in wurtzite ZnO", "Local modes of S_O–v_Zn in wurtzite ZnO, by charge", "Local modes of S_O–v_Zn(-2) across hosts"], "method": "Every value is calculated by DFT, and not measured, in the plane-wave PAW program VASP 6.6.1, and is in the meta-GGA r²SCAN unless it's under another method's name. The cell has 72 sites, on the lattice of r²SCAN in our DFT code, with one mean-value k-point, a cutoff of 500 eV and the PAW files O_GW_new, S_GW and Zn_GW. Its charge has a uniform background, and its forces no correction for that. Each run began with a rough one in PBEsol, from neutral atoms, whose mismatch in charge can set off a BRMIX warning there. The form and spin that it starts from were the lowest at this charge in HSE06, in a search of many sites, shapes and spins in our DFT code, on an earlier build, in which this charge is stable for some Fermi levels. That leaves out states whose carrier spreads into the host's bands. Such a search misses a lower form in about 4% of cases. r²SCAN relaxed that start, and moved the light atom (S#1) by ±0.02 Å along three axes. The other force constants began as the perfect supercell's in r²SCAN, with guessed springs for new bonds. Those that a local mode needs were then calculated, by further moves along it, until at least 95% of it lay along calculated moves. That analysis is by our own code. To compare methods, the screened hybrid HSE06 and the GGAs PBEsol and RPBE were each set to relax the defect in that cell, and to move it there along the highest of those modes, up to three (only the highest of a degenerate set), allowing for a small change in their shape. All keep that one lattice. Each method's own would change its values. There is no dispersion term, spin–orbit coupling, temperature or zero-point expansion of the lattice.", "lab_check": "For modes of heavier atoms, r²SCAN passed a check against 45 measured lines in semiconductors, with none in an oxide. It found no mode for one. Its harmonic values of the rest were 2.0% off on average and 9% at worst, and its changes between defects in one host were 8% off, with the right sign in 269 of the 270 that were over 3%. HSE06 was about 2% off, and PBEsol and RPBE 3 to 4% too low. Over both H and heavier atoms, 45 isotope shifts were 4.6% off. Most of the measured lines were read in abstracts, reviews and tables, and no mode in a gap of the host's bands was among them.", "known_error": "In 95 defects in oxides, nitrides and other crystals with wide gaps, a cell of about twice this size changed local modes by 0.5% on average and 2.6% at most, but for one that relaxed otherwise. A 2×2×2 k-mesh changed those of about 120 defects by 0.2% on average and 3% at most. Harder PAW files at 950 eV changed 115 defects' modes by 0.5% on average and 7% at most. Moving every atom changed three defects' by at most 0.2%. A mode near a band's edge can count as local in one cell and not in another, and one can be missed if it's weakly localised, above all in a gap, or if it lies mostly on a displaced neighbour. Under 1,000 cm⁻¹ HSE06's values, which come from its forces, are now and then rough. ", "definitions": "A local mode here lies outside the perfect crystal's phonon bands (over 1% above their top, or in a gap and 2.5% clear of them), and has at least 30% of its kinetic energy on the light atoms and their neighbours. The defect's other atoms may have modes of their own, which are given apart, and only where they were calculated and lie over 2% above the bands. The point group is that of the atoms within about 3 Å of the defect, to 0.05 Å. Modes that it makes degenerate are given as one, at their mean, since the cell's shape and its k-points can split them, and can lower the point group too. Wavenumbers are harmonic unless they're called anharmonic, and are for each element's commonest isotope. Whether a mode shows in infrared absorption or Raman scattering isn't calculated. A light atom's force constants and own wavenumbers are with every other atom held, along its three principal axes, and aren't lines of a spectrum. Its quartiles are those of the wavenumbers among which its kinetic energy along that axis is shared once all atoms move. Inside the host's bands these are rough, since they rest mostly on the perfect crystal's force constants, and are no sharp lines. A small v is a vacancy.", "structure_in_r²SCAN": {"shape": "One S lies 0.47 Å from a 4-fold site of O, with 3 Zn at 2.23 to 2.26 Å. A 4-fold site of Zn is empty, 1.50 Å from the S.", "point_group": "Cs", "atoms_Å": {"S#1": "0.000 0.000 0.000", "Zn#2": "-1.669 1.391 0.516", "Zn#3": "1.673 1.389 0.520", "Zn#4": "-0.003 0.375 -2.230", "Zn#5": "1.608 -4.216 0.483", "Zn#6": "1.541 -2.327 -2.126", "O#7": "1.831 -2.512 -0.264", "Zn#8": "3.183 -1.424 0.460", "Zn#9": "-1.608 -4.196 0.485"}, "largest_force_left_eV/Å": 0.009}, "electrons_in_r²SCAN": {"net_spin_μB": 0, "least_gap_within_one_spin_at_the_k_point_eV": 2.06, "energies_of_other_net_spins_above_it_unrelaxed_eV": {"2 μB": 2.15}}, "top_of_the_host's_phonon_bands_in_r²SCAN": "584 cm⁻¹, from the force constants of a perfect cell of 140 sites. Those lack the long-range field of the longest longitudinal optical waves, which may lie higher, or in a gap. Without that field a gap among the optical bands can also close, and a mode in it then isn't listed.", "local_modes": [{"r²SCAN_wavenumber_cm⁻¹": 353, "degeneracy": 1, "lies": "in the gap between the host's phonon bands, from 269 to 379 cm⁻¹", "shares_of_its_kinetic_energy": {"S#1": 0.67, "Zn#3": 0.12, "Zn#2": 0.1}, "moves_for_a_longest_of_1": {"S#1": "-1.00 -0.04 -0.02", "Zn#2": "0.22 -0.16 -0.05", "Zn#3": "0.24 0.17 0.06", "O#7": "0.09 -0.03 -0.04"}, "changes_of_bonds_with_those_moves": {"S#1–Zn#2": -0.99, "S#1–Zn#3": 1.07}, "direction_of_S#1's_move": "89° from the c axis", "isotopes_in_r²SCAN": [{"change": "³⁴S in place of ³²S at S#1", "wavenumber_cm⁻¹": 346, "shift_cm⁻¹": -7.1}], "by_method_cm⁻¹": {"r²SCAN": 353, "HSE06": 353, "PBEsol": 339, "RPBE": 350}, "methods'_range_as_%_of_their_mean": 4.1}, {"r²SCAN_wavenumber_cm⁻¹": 343, "degeneracy": 1, "lies": "in the gap between the host's phonon bands, from 269 to 379 cm⁻¹", "shares_of_its_kinetic_energy": {"S#1": 0.58, "Zn#2": 0.12, "Zn#3": 0.1, "Zn#4": 0.02}, "moves_for_a_longest_of_1": {"S#1": "0.05 -0.77 -0.64", "Zn#2": "-0.22 0.20 0.11", "Zn#3": "0.19 0.19 0.10", "Zn#4": "-0.01 0.00 0.14", "O#7": "-0.17 0.09 0.09", "Zn#8": "0.05 0.02 0.02"}, "changes_of_bonds_with_those_moves": {"S#1–Zn#2": 0.98, "S#1–Zn#3": 0.87, "S#1–Zn#4": -0.64}, "direction_of_S#1's_move": "51° from the c axis", "isotopes_in_r²SCAN": [{"change": "³⁴S in place of ³²S at S#1", "wavenumber_cm⁻¹": 337, "shift_cm⁻¹": -6.0}], "by_method_cm⁻¹": {"r²SCAN": 343, "HSE06": 345, "PBEsol": 334, "RPBE": 353}, "methods'_range_as_%_of_their_mean": 5.5}, {"r²SCAN_wavenumber_cm⁻¹": 320, "degeneracy": 1, "lies": "in the gap between the host's phonon bands, from 269 to 379 cm⁻¹", "motion": "It mainly stretches Zn#4–S#1.", "shares_of_its_kinetic_energy": {"S#1": 0.4, "Zn#4": 0.17, "O#7": 0.06, "Zn#6": 0.04, "Zn#8": 0.03, "Zn#5": 0.03, "Zn#9": 0.02}, "moves_for_a_longest_of_1": {"S#1": "0.02 -0.51 0.86", "Zn#2": "-0.13 0.07 0.00", "Zn#3": "0.13 0.07 -0.01", "Zn#4": "-0.01 0.07 -0.45", "Zn#5": "-0.02 -0.18 0.05", "Zn#6": "-0.04 0.01 -0.21", "O#7": "-0.43 0.23 0.23", "Zn#8": "0.15 0.11 0.07", "Zn#9": "0.02 -0.16 0.05"}, "changes_of_bonds_with_those_moves": {"S#1–Zn#2": 0.27, "S#1–Zn#3": 0.24, "S#1–Zn#4": 1.39}, "direction_of_S#1's_move": "30° from the c axis", "isotopes_in_r²SCAN": [{"change": "³⁴S in place of ³²S at S#1", "wavenumber_cm⁻¹": 317, "shift_cm⁻¹": -3.4}], "by_method_cm⁻¹": {"r²SCAN": 320, "HSE06": 326, "PBEsol": 314, "RPBE": 334}, "methods'_range_as_%_of_their_mean": 6.1}, {"r²SCAN_wavenumber_cm⁻¹": 306, "degeneracy": 1, "lies": "in the gap between the host's phonon bands, from 269 to 379 cm⁻¹", "shares_of_its_kinetic_energy": {"S#1": 0.2, "Zn#5": 0.09, "Zn#6": 0.09, "Zn#4": 0.08, "Zn#8": 0.08, "O#7": 0.07, "Zn#9": 0.06, "Zn#2": 0.04, "Zn#3": 0.03}, "moves_for_a_longest_of_1": {"S#1": "-0.01 -0.76 0.64", "Zn#2": "-0.16 0.25 0.00", "Zn#3": "0.14 0.24 0.02", "Zn#4": "-0.02 0.21 -0.39", "Zn#5": "0.07 0.44 -0.18", "Zn#6": "0.11 -0.06 0.45", "O#7": "0.69 -0.38 -0.35", "Zn#8": "-0.31 -0.28 -0.16", "Zn#9": "-0.09 0.35 -0.14"}, "changes_of_bonds_with_those_moves": {"S#1–Zn#2": 0.6, "S#1–Zn#3": 0.58, "S#1–Zn#4": 1.18}, "isotopes_in_r²SCAN": [{"change": "³⁴S in place of ³²S at S#1", "wavenumber_cm⁻¹": 304, "shift_cm⁻¹": -2.3}]}], "modes_above_the_bands_on_the_defect's_other_atoms": [{"r²SCAN_wavenumber_cm⁻¹": 650, "atom_with_the_largest_share": "O (42%), 3.1 Å from the nearest light atom, with Zn at 1.87 Å, Zn at 1.88 Å and Zn at 1.89 Å"}, {"r²SCAN_wavenumber_cm⁻¹": 634, "atom_with_the_largest_share": "O (36%), 3.3 Å from the nearest light atom, with Zn at 1.89 Å, Zn at 1.89 Å and Zn at 1.90 Å"}, {"r²SCAN_wavenumber_cm⁻¹": 614, "atom_with_the_largest_share": "O (44%), 3.1 Å from the nearest light atom, with Zn at 1.87 Å, Zn at 1.88 Å and Zn at 1.89 Å"}], "light_atoms_in_r²SCAN": [{"atom": "S#1", "neighbours_Å": {"Zn#2": 2.233, "Zn#3": 2.236, "Zn#4": 2.261}, "principal_axes": [{"axis": "-1.00 -0.05 -0.05", "force_constant_eV/Å²": 12.6, "own_wavenumber_cm⁻¹": 327, "quartiles_cm⁻¹": [350, 350, 350]}, {"axis": "-0.07 0.51 0.86", "force_constant_eV/Å²": 11.9, "own_wavenumber_cm⁻¹": 318, "quartiles_cm⁻¹": [310, 340, 340]}, {"axis": "-0.02 0.86 -0.51", "force_constant_eV/Å²": 8.11, "own_wavenumber_cm⁻¹": 263, "quartiles_cm⁻¹": [130, 310, 320]}]}], "bonds_by_method_Å": {"mean from S#1 to Zn#2, Zn#3 and Zn#4": {"r²SCAN": 2.244, "HSE06": 2.247, "PBEsol": 2.242, "RPBE": 2.239}}, "host_crystal": {"primitive_cell_Å": ["3.2354 0.0000 0.0000", "-1.6177 2.8020 0.0000", "0.0000 0.0000 5.2115"], "supercell_matrices": {"72 sites": [[-1, -3, -1], [1, 3, -1], [3, 0, -1]]}}, "run_times": ["r²SCAN relaxation, force constants and local modes, in VASP, in the small cell (71 atoms): 5,882 s on 16 vCPUs (Intel Xeon).", "HSE06 relaxation and displacements, in VASP, in the small cell (71 atoms): 2,367 s on 32 vCPUs (Intel Xeon).", "PBEsol relaxation and displacements, in VASP, in the small cell (71 atoms): 703 s on 16 vCPUs (AMD EPYC).", "RPBE relaxation and displacements, in VASP, in the small cell (71 atoms): 707 s on 16 vCPUs (AMD EPYC).", "r²SCAN single point at another spin, in VASP, in the small cell (71 atoms): 318 s on 16 vCPUs (AMD EPYC)."]}